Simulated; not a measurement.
{"material": "Fd-3m Ge(110) on P31c Si₃N₄(10-10)", "family": "junctions of semiconductors and insulators", "design": {"substrate": "Si3N4 P31c", "film": "Ge", "fit": 1}, "method": "One abrupt interface between two stoichiometric slabs in vacuum, at 0 K, with the film strained to the substrate. Indices are on the axes of each space group's standard setting. Each crystal was relaxed beforehand in r²SCAN+rVV10 in VASP. The learned potential PET-MAD ranked its faces and endings, and with D3 chose the arrangement, and but for magnetic metals and some other magnets set the film's thinning and inner displacements and each slab's far face, which DFT holds as they are. r²SCAN+rVV10 in our DFT code (PAW, 480 eV, dipole correction) relaxed up to 6 Å on each side of the interface, and the same atoms of each slab alone, for up to three pairs of endings. The values are those of the pair with the highest work of separation less the cost of its two cuts, which is the potential's less what the bare slabs gain in DFT. Band edges are those of the unstrained bulk crystals in HSE06, plus any spin–orbit shift from r²SCAN in VASP, lined up by the atoms' potentials in each slab's middle, and followed to the interface along any field there.", "check_against_measurements": {"summary": "The valence offsets were compared with published measurements on 103 pairs, whatever face was measured, and the conduction offsets on 40, many of them derived from measured gaps. They were 0.91 and 0.93 eV off (root mean square). Half of the valence offsets were within 0.38 eV, but 19 missed by over 1 eV, and the worst by 3.9 eV. Sorted afterwards, those with a face that is said to be made neutral by a partly filled plane, or with a warning of a field, did no better than predicting no change, and those with a gap of over 6 eV were about 1.2 eV off. The work and the dipole are unchecked. About a fifth of the library was added after this comparison: most of its magnets, ordered alloys and semimetals, every crystal of over 24 atoms, and those with Pr, Nd or a noble gas.", "properties": {"valence offset": {"bar": "missed, with a mean error in a change of 0.92 eV, against a bar of 0.35 and 1.76 for predicting no change", "least_change_taken_as_resolved": "0.95 eV"}, "conduction offset": {"bar": "missed, with a mean error in a change of 0.70 eV, against a bar of 0.35 and 1.42 for predicting no change", "least_change_taken_as_resolved": "0.95 eV"}}}, "known_limit": "Our DFT code often warns that a k-mesh, which is shifted off Γ, lacks the crystal's symmetry. For 107 bulk crystals with that warning, the HSE06 gaps were within 0.1 eV of VASP's. Its effect on the slabs is untested.", "warnings": ["Only those faces of Si₃N₄ that have small cells were tried, so it may have one of lower energy.", "Nothing tests how far the two crystals would react in time, or whether this interface could be grown. Other faces, endings or oxygen contents can give very different values."], "caution": "Some of these results are doubtful; see the notes after them.", "substrate": {"formula": "Si3N4", "space_group": "P31c", "lattice_lengths_A": [7.744, 7.744, 5.614], "face": "(10-10)", "cells_in_the_ending": 1, "outer_planes_before_relaxing": "Si, SiN at 0.7 Å, N₄ at 1.2 Å, Si at 1.7 Å (the cut goes through a plane of Si₂, and leaves it partly filled, with Si)", "on_the_relaxed_bare_face": "each element's outermost atom lies at a depth of 0.0 Å for Si and 0.1 Å for N", "hse06_gap_eV": 6.14, "r2scan_rvv10_gap_without_spin_orbit_coupling_eV": 5.31, "spin_orbit_coupling_included": false, "bare_ionisation_energy_eV": 6.66, "bare_electron_affinity_eV": 0.52}, "film": {"formula": "Ge", "space_group": "Fd-3m", "lattice_lengths_A": [5.658, 5.658, 5.658], "face": "(110)", "cells_in_the_ending": 1, "outer_planes_before_relaxing": "Ge₂, Ge₂ at 2.0 Å", "note": "The lattice lengths are the unstrained crystal's, and the bare levels the strained film's.", "hse06_gap_eV": 0.67, "r2scan_rvv10_gap_without_spin_orbit_coupling_eV": 0.44, "spin_orbit_coupling_included": true, "bare_ionisation_energy_eV": 4.74, "bare_electron_affinity_eV": 4.07}, "fit": "2 cells of Ge(110) on 1 of Si₃N₄(10-10), with [001] along [0001], in 43.5 Å² and 132 atoms; the film is strained by −0.8% and −3.2% in the plane and +1.2% along its normal", "values": {"valence_offset_eV": 2.0, "conduction_offset_eV": -3.47, "work_of_separation_J_per_m2": 2.2, "shortest_distance_across_A": 1.86, "interface_dipole_eV": 0.08, "alignment": "straddling (type I), with the lower conduction edge in Ge and the higher valence edge in Ge"}, "standard_errors": {}, "definitions": {"valence_offset_eV": "The film's valence edge less the substrate's.", "conduction_offset_eV": "The film's conduction edge less the substrate's.", "work_of_separation_J_per_m2": "The energy to part the interface into two relaxed slabs, with the film still strained.", "shortest_distance_across_A": "The shortest distance between an atom of the substrate and one of the film.", "interface_dipole_eV": "How far joining raises the film's levels against the substrate's, from where a common vacuum level puts them."}, "search": ["the learned potential PET-MAD, with D3's dispersion, relaxed 32 placings of 2 pairs of endings, and has a work of separation of 2.18 J/m² for this one", "Si₃N₄ ends, before relaxing and in one cell of its face, in Si, SiN at 0.7 Å, N₄ at 1.2 Å, Si at 1.7 Å (the cut goes through a plane of Si₂, and leaves it partly filled, with Si)", "Ge ends, before relaxing and in one cell of its face, in Ge₂, Ge₂ at 2.0 Å", "the far face of Ge, away from the interface, is capped with hydrogen, which the count of atoms includes"], "other_endings": ["in the same DFT with Si₃N₄ ending in N₂, Si₂N at 0.5 Å, Si at 1.1 Å, Si at 1.7 Å (the cut goes through a plane of N₄, and leaves it partly filled, with N₂), which ranks 0.24 J/m² behind: valence offset +2.42 eV, conduction offset −3.05 eV, dipole −1.27 eV and work of separation 2.19 J/m², with a bare ionisation energy of 8.43 eV for Si₃N₄ and Ge–N nearest across (its joined cell's furthest atom, of Ge, moved 0.81 Å; less sure, for states deep in a bare slab's gap and a rearranged bare slab)"], "bonding": "shortest distance across 1.86 Å (Ge–N, the film's atom first); contacts within 1.17 times their covalent radii and 0.7 Å of both atoms' shortest: Ge–N 4.6 per nm² at 1.86–1.91 Å, Ge–Si 4.6 per nm² at 2.40–2.42 Å", "structure": {"cell_A": [[5.614, 0.0, 0.0], [0.0, 7.744, 0.0], [0.0, 0.0, 56.0]], "symbols": "Si Si N N N N N Si Si Si Si N N N N N N Si Si Si Si N N N N N Si Si Si Si N N N N N Si Si Si Si N N N N N N Si Si Si Si N N N N N Si Si Si Si N N N N N Si Si Si Si N N N N N N Si Si Si Si N N N N N Si Si Ge Ge Ge Ge Ge Ge Ge Ge Ge Ge Ge Ge Ge Ge Ge Ge Ge Ge Ge Ge Ge Ge H H Ge Ge Ge Ge Ge Ge Ge Ge Ge Ge Ge Ge Ge Ge Ge Ge Ge Ge Ge Ge Ge Ge H H", "substrate_atoms": 84, "positions_from_the_learned_potential_A": [[5.57, 0.75, 6.79], [2.64, 2.34, 7.41], [1.6, 1.05, 6.93], [4.28, 1.63, 7.26], [2.19, 3.83, 7.06], [0.08, 6.88, 7.28], [2.95, 6.31, 7.64], [1.68, 7.31, 7.89], [4.45, 6.42, 8.4], [4.41, 1.58, 9.08], [2.66, 4.72, 8.38], [4.35, 4.86, 9.08], [2.89, 2.3, 9.23], [1.59, 7.73, 9.56], [4.46, 7.7, 9.57], [0.17, 2.43, 9.57], [1.47, 4.97, 9.69], [5.58, 4.11, 10.0], [1.6, 1.61, 10.09], [1.62, 6.41, 10.64], [4.44, 7.4, 11.25], [0.22, 6.51, 11.66], [3.02, 6.5, 11.64], [5.3, 3.87, 11.74], [1.53, 1.69, 11.81], [4.34, 1.16, 12.12], [5.61, 2.3, 12.39], [5.61, 5.22, 12.77], [2.81, 1.35, 12.94], [2.81, 6.17, 13.32], [1.53, 5.03, 13.59], [4.34, 5.56, 13.9], [2.49, 7.74, 13.97], [0.22, 2.66, 14.07], [3.02, 2.63, 14.1], [1.64, 3.56, 14.51], [4.45, 2.56, 15.09], [4.45, 5.5, 15.63], [2.81, 0.22, 15.66], [4.34, 1.03, 15.9], [3.02, 6.32, 16.19], [1.64, 3.87, 16.21], [4.45, 3.87, 16.21], [0.22, 6.32, 16.23], [1.53, 1.03, 16.51], [5.61, 0.22, 16.76], [1.64, 5.5, 16.79], [1.64, 2.56, 17.33], [4.45, 3.56, 17.91], [0.22, 2.63, 18.32], [3.02, 2.66, 18.34], [5.3, 0.0, 18.44], [1.53, 5.56, 18.52], [4.34, 5.03, 18.82], [5.61, 6.17, 19.09], [5.61, 1.35, 19.48], [2.81, 5.22, 19.64], [2.81, 2.3, 20.03], [1.53, 1.16, 20.3], [4.34, 1.69, 20.59], [2.49, 3.88, 20.69], [0.23, 6.52, 20.77], [3.04, 6.5, 20.8], [1.65, 7.42, 21.2], [4.46, 6.44, 21.8], [4.46, 1.65, 22.32], [2.83, 4.1, 22.38], [4.35, 4.92, 22.65], [3.03, 2.45, 22.89], [1.62, 7.73, 22.87], [4.47, 0.03, 22.89], [0.23, 2.5, 22.88], [1.58, 4.9, 23.28], [0.03, 4.11, 23.51], [1.62, 1.62, 23.43], [1.63, 6.45, 24.06], [4.48, 7.45, 24.59], [0.17, 6.46, 24.97], [2.93, 6.88, 25.11], [5.33, 3.79, 25.18], [1.48, 1.56, 25.15], [4.34, 1.1, 25.64], [0.02, 2.24, 25.87], [2.68, 0.64, 26.0], [2.42, 1.14, 47.99], [1.01, 6.95, 47.99], [5.24, 6.95, 45.98], [3.8, 1.14, 45.99], [2.44, 1.14, 43.96], [1.0, 6.94, 43.96], [5.24, 6.94, 41.94], [3.8, 1.14, 41.94], [2.44, 1.14, 39.92], [1.0, 6.94, 39.92], [5.24, 6.94, 37.89], [3.8, 1.14, 37.89], [2.44, 1.14, 35.87], [1.0, 6.94, 35.87], [5.24, 6.94, 33.84], [3.8, 1.14, 33.84], [2.41, 1.12, 31.86], [0.99, 6.92, 31.83], [5.49, 7.01, 29.64], [3.77, 1.0, 29.85], [1.93, 0.49, 28.3], [5.41, 5.21, 26.39], [3.37, 1.14, 49.21], [0.07, 6.95, 49.21], [2.42, 5.01, 47.99], [1.01, 3.08, 47.99], [5.24, 3.07, 45.98], [3.8, 5.01, 45.99], [2.44, 5.01, 43.96], [1.0, 3.07, 43.96], [5.24, 3.07, 41.94], [3.8, 5.01, 41.94], [2.44, 5.01, 39.92], [1.0, 3.07, 39.92], [5.24, 3.07, 37.89], [3.8, 5.01, 37.89], [2.44, 5.01, 35.87], [1.0, 3.07, 35.87], [5.24, 3.07, 33.84], [3.8, 5.01, 33.84], [2.49, 5.02, 31.75], [0.97, 3.09, 31.78], [5.09, 3.07, 29.81], [3.78, 5.11, 29.6], [2.44, 4.83, 27.45], [1.02, 2.74, 28.0], [3.37, 5.01, 49.21], [0.07, 3.08, 49.21]], "relaxed_positions_A": [[5.57, 0.75, 6.79], [2.64, 2.34, 7.41], [1.6, 1.05, 6.93], [4.28, 1.63, 7.26], [2.19, 3.83, 7.06], [0.08, 6.88, 7.28], [2.95, 6.31, 7.64], [1.68, 7.31, 7.89], [4.45, 6.42, 8.4], [4.41, 1.58, 9.08], [2.66, 4.72, 8.38], [4.35, 4.86, 9.08], [2.89, 2.3, 9.23], [1.59, 7.73, 9.56], [4.46, 7.7, 9.57], [0.17, 2.43, 9.57], [1.47, 4.97, 9.69], [5.58, 4.11, 10.0], [1.6, 1.61, 10.09], [1.62, 6.41, 10.64], [4.44, 7.4, 11.25], [0.22, 6.51, 11.66], [3.02, 6.5, 11.64], [5.3, 3.87, 11.74], [1.53, 1.69, 11.81], [4.34, 1.16, 12.12], [5.61, 2.3, 12.39], [5.61, 5.22, 12.77], [2.81, 1.35, 12.94], [2.81, 6.17, 13.32], [1.53, 5.03, 13.59], [4.34, 5.56, 13.9], [2.49, 7.74, 13.97], [0.22, 2.66, 14.07], [3.02, 2.63, 14.1], [1.64, 3.56, 14.51], [4.45, 2.56, 15.09], [4.45, 5.5, 15.63], [2.81, 0.22, 15.66], [4.34, 1.03, 15.9], [3.02, 6.32, 16.19], [1.64, 3.87, 16.21], [4.45, 3.87, 16.21], [0.22, 6.32, 16.23], [1.53, 1.03, 16.51], [5.61, 0.22, 16.76], [1.64, 5.5, 16.79], [1.64, 2.56, 17.33], [4.45, 3.56, 17.91], [0.22, 2.63, 18.32], [3.02, 2.66, 18.34], [5.3, 0.0, 18.44], [1.53, 5.56, 18.52], [4.34, 5.03, 18.82], [5.61, 6.17, 19.09], [5.61, 1.35, 19.48], [2.81, 5.22, 19.64], [2.81, 2.3, 20.03], [1.53, 1.16, 20.3], [4.34, 1.69, 20.6], [2.5, 3.88, 20.69], [0.22, 6.52, 20.78], [3.04, 6.5, 20.8], [1.64, 7.42, 21.2], [4.46, 6.44, 21.8], [4.45, 1.66, 22.33], [2.83, 4.1, 22.39], [4.35, 4.93, 22.66], [3.03, 2.46, 22.91], [1.63, 7.74, 22.88], [4.47, 0.03, 22.9], [0.22, 2.5, 22.9], [1.58, 4.91, 23.29], [0.03, 4.11, 23.52], [1.62, 1.62, 23.44], [1.63, 6.46, 24.07], [4.48, 7.46, 24.6], [0.18, 6.48, 24.99], [2.94, 6.87, 25.12], [5.34, 3.81, 25.2], [1.48, 1.56, 25.18], [4.33, 1.12, 25.66], [0.02, 2.25, 25.9], [2.68, 0.63, 26.02], [2.45, 1.08, 48.03], [1.03, 6.89, 48.03], [5.27, 6.89, 46.02], [3.83, 1.08, 46.03], [2.47, 1.08, 44.0], [1.03, 6.89, 44.0], [5.27, 6.89, 41.98], [3.83, 1.08, 41.98], [2.46, 1.08, 39.95], [1.02, 6.89, 39.95], [5.27, 6.89, 37.93], [3.83, 1.08, 37.93], [2.46, 1.08, 35.9], [1.02, 6.89, 35.9], [5.27, 6.89, 33.88], [3.83, 1.08, 33.88], [2.44, 1.05, 31.91], [1.01, 6.86, 31.86], [5.49, 6.97, 29.68], [3.77, 0.94, 29.88], [1.93, 0.47, 28.32], [5.4, 5.24, 26.39], [3.39, 1.08, 49.25], [0.1, 6.89, 49.25], [2.45, 4.96, 48.03], [1.03, 3.02, 48.03], [5.27, 3.02, 46.02], [3.83, 4.95, 46.03], [2.47, 4.95, 44.0], [1.03, 3.02, 44.0], [5.27, 3.01, 41.98], [3.83, 4.95, 41.98], [2.46, 4.95, 39.95], [1.02, 3.01, 39.95], [5.27, 3.01, 37.93], [3.83, 4.95, 37.93], [2.46, 4.95, 35.9], [1.02, 3.01, 35.9], [5.27, 3.01, 33.88], [3.83, 4.95, 33.88], [2.49, 4.97, 31.81], [1.0, 3.02, 31.82], [5.08, 3.01, 29.88], [3.81, 5.07, 29.67], [2.31, 4.86, 27.61], [0.98, 2.71, 28.05], [3.39, 4.95, 49.25], [0.1, 3.02, 49.25]], "largest_force_eV_per_A": 0.042}, "notes_on_the_results": {"warnings": ["Alone, the slab of Si₃N₄ has states deep in its gap, as a face that isn't fully reconstructed does. Its bare levels, the dipole and the work may therefore be far from a real surface's, and so may the line-up where the crystals hardly bond.", "Alone, the slab of Ge has states deep in its gap, as a face that isn't fully reconstructed does. Its bare levels, the dipole and the work may therefore be far from a real surface's, and so may the line-up where the crystals hardly bond.", "The joined cell has next to no gap in r²SCAN, so the offsets depend on how the states there are filled.", "The joined cell has rearranged, moving an atom of Ge in Ge by 2.5 Å, and another search could end elsewhere.", "The crystals have begun to react or mix, and the values include that. These atoms have lost at least half of their shortest bonds to their own crystal, and are bonded to the other: 1 Ge of Ge (from Ge to N)."]}, "run_times": ["structure search with the learned potential PET-MAD and D3 (132 atoms): 362 s on 16 vCPUs (AMD EPYC).", "r²SCAN+rVV10 potentials and edges of a bulk crystal in our DFT code, 2 runs (2 to 28 atoms): 3 to 8 s each on 16 vCPUs (AMD EPYC).", "HSE06 band edges of a bulk crystal in our DFT code, 2 runs (2 to 28 atoms): 4 to 12 s each on 16 vCPUs (AMD EPYC).", "r²SCAN+rVV10 relaxation of a slab in our DFT code, 5 runs (48 to 132 atoms): 64 to 296 s each on 16 vCPUs (AMD EPYC, Intel Xeon).", "r²SCAN+rVV10 single point of a slab in our DFT code, 5 runs (48 to 132 atoms): 27 to 172 s each on 16 vCPUs (AMD EPYC)."]}